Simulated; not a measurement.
{"series": "Adsorption of trimethylsilyl compounds, Me3SiX, on Mo(110), with half a layer of O in threefold hollows (2×1)", "what_changes": "the group X", "about": "These values are gathered from the members' own records, and the series may have further members that aren't given here. A pair of members is compared in the methods that have both. The methods disagree on it if two put it in opposite orders, each by more than any stated margin, and it's otherwise too close to tell if one is within that margin. Signs are counted likewise. A percentage is null where the mean size is within the margin. Agreement between methods doesn't show that they're right.", "quantities": [{"quantity": "adsorption energy, in eV", "methods_and_checks": ["Plane-wave PAW DFT, with one adsorbate in a periodic slab's cell. A learned potential proposed the poses, r²SCAN+rVV10 relaxed the best, and the other functionals took its lowest structure, which they relaxed again on metals and left as it was elsewhere, so another form may be lower in them. Each value is for the lowest structure found in which the adsorbate stays whole, counted from the clean slab and the free adsorbate, and is negative for binding. A member that reacted in every start, or in effect in its lowest structure, is missing. Reactions weren't searched for and no barrier was calculated, so a member with no remark on a lower product may be only metastable too. Members can also differ in their cell, as each one's coverage shows, and unlike surfaces in their slab's thickness and in how fully they're ended."], "members": [{"member": "SiHMe3", "note": "0.9 per nm²; H bonded to the surface's Mo at 1.99 Å; the search also met a lower product of a reaction, at -1.88 eV in r²SCAN+rVV10; its class is unchecked against measurements", "r²SCAN+rVV10": -0.94, "rev-vdW-DF2": -0.84, "vdW-DF2": -0.65}, {"member": "SiMe3Cl", "note": "0.9 per nm²; Cl bonded to the surface's Mo at 2.81 Å; the search also met a lower product of a reaction, at -2.05 eV in r²SCAN+rVV10; its class is unchecked against measurements", "r²SCAN+rVV10": -0.73, "rev-vdW-DF2": -0.62, "vdW-DF2": -0.53}, {"member": "SiMe3(OMe)", "note": "0.9 per nm²; O bonded to the surface's Mo at 2.47 Å; the search also met a lower product of a reaction, at -2.00 eV in r²SCAN+rVV10; its class is unchecked against measurements", "r²SCAN+rVV10": -0.95, "rev-vdW-DF2": -0.77, "vdW-DF2": -0.62}, {"member": "SiMe3(OEt)", "note": "0.9 per nm²; H partly bonded to the surface's Mo at 2.25 Å; the search also met a lower product of a reaction, at -2.11 eV in r²SCAN+rVV10; its class is unchecked against measurements", "r²SCAN+rVV10": -0.91, "rev-vdW-DF2": -0.73, "vdW-DF2": -0.65}, {"member": "SiMe3(NMe2)", "note": "0.9 per nm²; N partly bonded to the surface's Mo at 2.72 Å; its class is unchecked against measurements", "r²SCAN+rVV10": -0.92, "rev-vdW-DF2": -0.73, "vdW-DF2": -0.72}, {"member": "SiMe3(NEt2)", "note": "0.9 per nm²; H partly bonded to the surface's Mo at 2.33 Å; its class is unchecked against measurements", "r²SCAN+rVV10": -0.98, "rev-vdW-DF2": -0.83, "vdW-DF2": -0.73}, {"member": "SiMe3(NHSiMe3)", "note": "0.9 per nm²; H partly bonded to the surface's Mo at 2.55 Å; its class is unchecked against measurements", "r²SCAN+rVV10": -0.93, "rev-vdW-DF2": -0.77, "vdW-DF2": -0.73}], "agreement": {"margin": 0.05, "all methods": {"on_each_member's_sign": {"agree": 7, "disagree": 0}, "on_each_pair's_order": {"agree": 7, "disagree": 2, "too_close_to_tell": 12}}, "rev-vdW-DF2 against r²SCAN+rVV10": {"on_each_member's_sign": {"agree": 7, "disagree": 0}, "on_each_pair's_order": {"agree": 8, "disagree": 0, "too_close_to_tell": 13}, "mean_difference": 0.153, "mean_absolute_difference_as_percent_of_the_mean_size": 16.8, "mean_absolute_difference_in_changes_between_members_as_percent_of_their_mean_size": 51.8}, "vdW-DF2 against r²SCAN+rVV10": {"on_each_member's_sign": {"agree": 7, "disagree": 0}, "on_each_pair's_order": {"agree": 7, "disagree": 0, "too_close_to_tell": 14}, "mean_difference": 0.247, "mean_absolute_difference_as_percent_of_the_mean_size": 27.2, "mean_absolute_difference_in_changes_between_members_as_percent_of_their_mean_size": 74.1}}}]}